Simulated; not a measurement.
{"formula": "Sc2Au17", "space_group": "R-3m", "property": "orbital make-up of the electronic states", "method": {"name": "r²SCAN, with Löwdin's projections of the states", "program": "our DFT code", "known_error": "In our tests on 61 crystals, our DFT code and VASP agreed within 0.05 eV on a centre and 1 point on a share nine times in ten, but another choice of orbitals often changes a share by 10 to 60% of itself, and typically moves a centre by 0.1 eV, or by 0.3 for an early metal's d and 0.7 for a metal's p."}, "notes": ["Our DFT code projects the states on free atoms' orbitals, made orthogonal by Löwdin's method, and our own script averages over energy, so counts and shares are approximate.", "A shell's centre is the mean energy of the middle 80% of its filled states, over all its element's atoms, and its marks are the means around their 10% and 90% points. Its count includes its share of the bonds, so a formally empty shell has one too.", "Energies are from the Fermi level, and states are counted down to −12 eV, or −17 for Sc 3d. A shell may have gaps between its marks, so its centre is a mean and needn't be a level. Weight in a distant band can pull a mark far out, and the centre too.", "Densities of states are of both spins, and are converged to about 5%, except beside narrow peaks and in dips. Those at the Fermi level are averaged over about 0.1 eV, so beside a steep edge they take in its tail.", "The d shell of Sc is wide enough to take in part of the neighbours' states, so its weight in the filled states and at the Fermi level can be too high.", "These states are calculated without spin–orbit coupling, which would split Au 5d."], "caution": "Some of these results are doubtful; see the notes after them.", "structure": {"cell": {"a": 9.491, "c": 14.165}, "sites": [["Sc", "6c", 0, 0, 0.387], ["Au", "6c", 0, 0, 0.1019], ["Au", "9d", 0.5, 0, 0.5], ["Au", "18f", 0.344, 0, 0], ["Au", "18h", 0.1642, 0.8358, 0.505]], "relaxed_in": "r²SCAN", "starting_structure": "a guess, made by putting other elements into a known structure and scaling its cell"}, "values": {"filled_shells": {"Sc 3d": {"electrons_per_atom": 1.7, "centre_eV": -2.25, "lower_mark_eV": -6.0, "upper_mark_eV": -0.2}, "Au 5d": {"electrons_per_atom": 9.7, "centre_eV": -4.4, "lower_mark_eV": -6.5, "upper_mark_eV": -2.4}}, "states_at_the_fermi_level_per_eV_per_atom": 0.39, "mean_states_per_eV_per_atom_in_ranges_from_the_fermi_level": {"−1.5 to 0 eV": 0.33, "−0.3 to 0 eV": 0.34, "0 to 0.3 eV": 0.44, "0 to 1.5 eV": 0.54}, "shares_at_the_fermi_level_percent": {"Sc 3d": 34, "Au 5d": 21, "the rest": 45}, "states_at_the_fermi_level_per_eV_per_atom_of_its_element": {"Sc 3d": 1.25, "Au 5d": 0.094}}, "ground_state": {"method": "r²SCAN", "program": "our DFT code", "energy_above_hull_meV_per_atom": 195, "magnetic_order": "ferromagnetic", "kind_of_order_is_decided_in_this_method": false}, "notes_on_the_results": {"notes": ["Within 1.5 eV of the Fermi level the density of states, per eV and atom and averaged over about 0.1 eV, is highest (0.69) at the upper end of that range. Within 1.5 eV of the Fermi level it is lowest (0.27) at −1.30 eV.", "The rest of the states lies in shells that aren't named, such as most elements' outer s, or in no orbital, as between the atoms. At the Fermi level it is so large that the named shells are a poor description. Most metals' empty p shells aren't projected on, so their neighbours' counts and shares take in part of that weight.", "The remaining notes are on the crystal's structure and ground state.", "The crystal's relaxation moved far from the starting structure.", "The magnetic order is undecided, since the lowest states are too close to rank with confidence. DFT often gives a metal weak moments that the real one lacks, so this one's may not be real."]}, "run_times": {"this_property": ["Our DFT code, r²SCAN single point with density of states (38 atoms, 5×5×5 k-mesh, 9×9×9 k-mesh for the density of states, spin-polarised): 10 min on 16 vCPUs (Intel Xeon)."]}}